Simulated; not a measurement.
{"formula": "Ba2(CO3)F2", "space_group": "Pbcn", "property": "elastic stiffness", "method": {"name": "r²SCAN, from the stresses under strains of about 1% with the atoms relaxed, at 0 K", "program": "dft", "known_error": "In our tests of r²SCAN on semiconductors and insulators without moments, the bulk modulus was typically 6% from the measured one (167 crystals), and the shear modulus 4%, mostly too high (57)."}, "notes": ["The constants are the independent ones, in Voigt's notation, with x along a and y in the plane of a and b.", "The first three moduli are a polycrystal's, as Hill's means of Reuss's and Voigt's bounds, and they give the sound speeds and the Debye temperature. The hydrostatic bulk modulus is a single crystal's, in the limit of zero pressure. The minimum conductivity is Cahill's estimate of what vibrations alone would carry in the same solid fully disordered, at high temperature, and isn't the crystal's.", "An elastically stable crystal can still have unstable vibrations.", "The remaining notes are on the crystal's structure and ground state.", "The gap in r²SCAN is typically 20 to 30% too narrow, by our tests."], "structure": {"cell": {"a": 8.36, "b": 8.653, "c": 7.101}, "sites": [["Ba", "8d", 0.1874, 0.1613, 0.0359], ["C", "4c", 0, 0.5152, 0.25], ["O", "4c", 0, 0.6652, 0.25], ["O", "8d", 0.1283, 0.4412, 0.2067], ["F", "8d", 0.1186, 0.1185, 0.4063]], "relaxed_in": "r²SCAN", "starting_structure": "a guess, made by putting other elements into another crystal's structure, and relaxing or resizing it with learned potentials"}, "values": {"bulk_modulus_GPa": 59.6, "shear_modulus_GPa": 23.6, "young_modulus_GPa": 62.6, "poisson_ratio": 0.32, "elastically_stable": true, "elastic_constants_GPa": {"C11": 103, "C12": 53.7, "C13": 41.5, "C22": 114, "C23": 43.2, "C33": 66.1, "C44": 27.4, "C55": 18.7, "C66": 26.6}, "density_g_per_cm3": 4.82, "hydrostatic_bulk_modulus_GPa": 57.0, "bulk_modulus_bounds_GPa": [57.0, 62.2], "shear_modulus_bounds_GPa": [23.1, 24.2], "universal_anisotropy_index": 0.33, "bulk_over_shear_modulus": 2.52, "young_moduli_along_x_y_z_GPa": [68.9, 76.3, 44.0], "linear_compressibilities_along_x_y_z_per_TPa": [3.84, 2.86, 10.8], "longitudinal_sound_speed_km_per_s": 4.35, "transverse_sound_speed_km_per_s": 2.22, "mean_sound_speed_km_per_s": 2.48, "debye_temperature_K": 293, "minimum_lattice_thermal_conductivity_W_per_m_K": 0.77}, "ground_state": {"method": "r²SCAN", "program": "dft", "energy_above_hull_meV_per_atom": 9, "magnetic_order": "none"}, "run_times": {"this_property": ["r²SCAN relaxation in a fixed cell for the elastic constants, 7 runs (32 atoms, 36 k-points): from 11 s (3 steps) to 28 s (6 steps) on 16 vCPUs (AMD EPYC), summing to 2.6 min."]}}